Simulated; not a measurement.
{"series": "Ordered monolayers: R–COOH → RCOO* + H*; bare β-Ga₂O₃(010), rebuilt into ridges; 2.91 molecules per nm²", "what_changes": "the tail", "about": "These values are gathered from the members' own records, and the series may have further members that aren't given here. A pair of members is compared in the methods that have both. The methods disagree on it if two put it in opposite orders, each by more than any stated margin, and it's otherwise too close to tell if one is within that margin. Signs are counted likewise. A percentage is null where the mean size is within the margin. Agreement between methods doesn't show that they're right.", "quantities": [{"quantity": "the energy of the equation, per molecule, in eV", "methods_and_checks": ["Plane-wave PAW DFT in VASP 6.6.1, at 0 K with no vibrations. rev-vdW-DF2 relaxed the structures, and r²SCAN+rVV10, optB88-vdW and BEEF-vdW are single points on those. These calculations missed our marks against measured monolayers, as their changes of work function are off by 69 to 87%, mostly too negative, and their energies are unchecked. A second, harder search of 55 random layers found a packing over 0.1 eV lower for 3 of them, by up to 0.3 eV (16%). It moved their changes of work function, which depend strongly on the packing, by about 0.14 eV (12%) on average, and by up to 1.6 eV."], "members": [{"member": "R = butyl", "rev-vdW-DF2": -2.38, "r²SCAN+rVV10": -2.77, "optB88-vdW": -2.65, "BEEF-vdW": -1.98}, {"member": "R = phenyl", "rev-vdW-DF2": -2.38, "r²SCAN+rVV10": -2.8, "optB88-vdW": -2.66, "BEEF-vdW": -1.97}, {"member": "R = octyl", "rev-vdW-DF2": -2.68, "r²SCAN+rVV10": -3.05, "optB88-vdW": -3.09, "BEEF-vdW": -2.25}, {"member": "R = 1H,1H,2H,2H-perfluorodecyl", "rev-vdW-DF2": -2.76, "r²SCAN+rVV10": -3.3, "optB88-vdW": -3.36, "BEEF-vdW": -2.57}, {"member": "R = dodecyl", "rev-vdW-DF2": -3.02, "r²SCAN+rVV10": -3.37, "optB88-vdW": -3.56}, {"member": "R = octadecyl", "rev-vdW-DF2": -3.54, "r²SCAN+rVV10": -3.88, "optB88-vdW": -4.29, "BEEF-vdW": -3.02}]}, {"quantity": "the change of work function, in eV", "methods_and_checks": ["Plane-wave PAW DFT in VASP 6.6.1, at 0 K with no vibrations. rev-vdW-DF2 relaxed the structures, and r²SCAN+rVV10, optB88-vdW and BEEF-vdW are single points on those. These calculations missed our marks against measured monolayers, as their changes of work function are off by 69 to 87%, mostly too negative, and their energies are unchecked. A second, harder search of 55 random layers found a packing over 0.1 eV lower for 3 of them, by up to 0.3 eV (16%). It moved their changes of work function, which depend strongly on the packing, by about 0.14 eV (12%) on average, and by up to 1.6 eV."], "members": [{"member": "R = butyl"}, {"member": "R = phenyl"}, {"member": "R = octyl"}, {"member": "R = 1H,1H,2H,2H-perfluorodecyl"}, {"member": "R = dodecyl"}, {"member": "R = octadecyl"}]}]}